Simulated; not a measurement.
{"material": "I-42d SiO₂(100) on P2₁/c As₂Se₃(010)", "family": "junctions of semiconductors and insulators", "design": {"substrate": "As2Se3", "film": "SiO2 I-42d", "fit": 1}, "method": "One abrupt interface between two stoichiometric slabs in vacuum, at 0 K, with the film strained to the substrate. Indices are on the axes of each space group's standard setting. Each crystal was relaxed beforehand in r²SCAN+rVV10 in VASP. The learned potential PET-MAD ranked its faces and endings, and with D3 chose the arrangement, and but for magnetic metals and some other magnets set the film's thinning and inner displacements and each slab's far face, which DFT holds as they are. r²SCAN+rVV10 in our DFT code (PAW, 480 eV, dipole correction) relaxed up to 6 Å on each side of the interface, and the same atoms of each slab alone, for up to three pairs of endings. The values are those of the pair with the highest work of separation less the cost of its two cuts, which is the potential's. That pair's bare film is then compared, by its shape, with a table, made once beforehand, of the substrates that this library's calculations relaxed for the same cut of its face. Here the most like of them lies clearly above the lowest in a cell that tiles this one, of those with no more paired anions. So the film is also started from that lowest slab, strained to fit, and relaxed and run in the same way as the search's. It ends 0.86 J/m² lower, so the work of separation, the film's bare levels and the dipole are that film's. The field that carries the film's band edges to the interface in the joined cell is still fitted with the search's own film. Band edges are those of the unstrained bulk crystals in HSE06, plus any spin–orbit shift, lined up by the atoms' potentials in each slab's middle, and followed to the interface along any field there. The spin–orbit shifts of As₂Se₃ are from r²SCAN in VASP.", "check_against_measurements": {"summary": "The valence offsets were compared with published measurements on 103 pairs, whatever face was measured, and the conduction offsets on 40, many of them derived from measured gaps. They were 0.91 and 0.93 eV off (root mean square). Half of the valence offsets were within 0.38 eV, but 19 missed by over 1 eV, and the worst by 3.9 eV. Sorted afterwards, those with a face that is said to be made neutral by a partly filled plane, or with a warning of a field, did no better than predicting no change, and those with a gap of over 6 eV were about 1.2 eV off. The work and the dipole are unchecked. About a fifth of the library was added after this comparison: most of its magnets, ordered alloys and semimetals, every crystal of over 24 atoms, and those with Pr, Nd or a noble gas.", "properties": {"valence offset": {"bar": "missed, with a mean error in a change of 0.92 eV, against a bar of 0.35 and 1.76 for predicting no change", "least_change_taken_as_resolved": "0.95 eV"}, "conduction offset": {"bar": "missed, with a mean error in a change of 0.70 eV, against a bar of 0.35 and 1.42 for predicting no change", "least_change_taken_as_resolved": "0.95 eV"}}}, "known_limit": "Our DFT code often warns that a k-mesh, which is shifted off Γ, lacks the crystal's symmetry. For 107 bulk crystals with that warning, the HSE06 gaps were within 0.1 eV of VASP's. Its effect on the slabs is untested.", "warnings": ["Nothing tests how far the two crystals would react in time, or whether this interface could be grown. Other faces, endings or oxygen contents can give very different values."], "caution": "Some of these results are doubtful; see the notes after them.", "substrate": {"formula": "As2Se3", "space_group": "P2_1/c", "lattice_lengths_A": [4.306, 9.982, 12.828], "face": "(010)", "cells_in_the_ending": 1, "outer_planes_before_relaxing": "Se₂, As₂Se at 1.0 Å, As₂Se at 2.2 Å, Se₂ at 3.0 Å", "on_the_relaxed_bare_face": "each element's outermost atom lies at a depth of 0.0 Å for Se and 0.8 Å for As", "hse06_gap_eV": 1.95, "r2scan_rvv10_gap_without_spin_orbit_coupling_eV": 1.47, "spin_orbit_coupling_included": true, "bare_ionisation_energy_eV": 5.66, "bare_electron_affinity_eV": 3.71}, "film": {"formula": "SiO2", "space_group": "I-42d", "lattice_lengths_A": [4.886, 4.886, 7.298], "face": "(100)", "cells_in_the_ending": 1, "outer_planes_before_relaxing": "O, O at 0.7 Å, Si₂ at 1.2 Å, O at 1.7 Å (the cut goes through a plane of O₂, and leaves it partly filled, with O)", "on_the_relaxed_bare_face": "each element's outermost atom lies at a depth of 0.0 Å for O and 1.2 Å for Si", "note": "The lattice lengths are the unstrained crystal's, and the bare levels the strained film's.", "hse06_gap_eV": 7.83, "r2scan_rvv10_gap_without_spin_orbit_coupling_eV": 6.53, "spin_orbit_coupling_included": false, "bare_ionisation_energy_eV": 9.77, "bare_electron_affinity_eV": 1.95}, "fit": "3 cells of SiO₂(100) on 2 of As₂Se₃(010), with [011] along [100], in 104.4 Å² and 244 atoms; the film is strained by +1.0% and −3.4% in the plane and +1.0% along its normal", "values": {"valence_offset_eV": null, "conduction_offset_eV": null, "work_of_separation_J_per_m2": null, "shortest_distance_across_A": null, "interface_dipole_eV": null, "alignment": null}, "standard_errors": {}, "definitions": {"valence_offset_eV": "The film's valence edge less the substrate's.", "conduction_offset_eV": "The film's conduction edge less the substrate's.", "work_of_separation_J_per_m2": "The energy to part the interface into two relaxed slabs, with the film still strained.", "shortest_distance_across_A": "The shortest distance between an atom of the substrate and one of the film.", "interface_dipole_eV": "How far joining raises the film's levels against the substrate's, from where a common vacuum level puts them."}, "search": ["As₂Se₃ ends, before relaxing and in one cell of its face, in Se₂, As₂Se at 1.0 Å, As₂Se at 2.2 Å, Se₂ at 3.0 Å", "SiO₂ ends, before relaxing and in one cell of its face, in O, O at 0.7 Å, Si₂ at 1.2 Å, O at 1.7 Å (the cut goes through a plane of O₂, and leaves it partly filled, with O)"], "other_endings": [], "bonding": null, "structure": {"cell_A": [[8.613, 0.0, 0.0], [-0.109, 12.122, 0.0], [0.0, 0.0, 57.6]], "symbols": "Se Se As As Se Se As As Se Se Se Se As As Se Se As As Se Se Se Se As As Se Se As As Se Se Se Se As As Se Se As As Se Se Se Se As As Se Se As As Se Se Se Se As As Se Se As As Se Se Se Se As As Se Se As As Se Se Se Se As As Se Se As As Se Se Se Se As As Se Se As As Se Se Se Se As As Se Se As As Se Se O O Si Si O O O O Si Si O O O O Si Si O O O O Si Si O O O O Si Si O O O O Si Si O O O O Si Si O O O O Si Si O O O O Si Si O O O O Si Si O O O O Si Si O O O O Si Si O O O O Si Si O O O O Si Si O O O O Si Si O O O O Si Si O O O O Si Si O O O O Si Si O O O O Si Si O O O O Si Si O O O O Si Si O O O O Si Si O O O O Si Si O O O O Si Si O O", "substrate_atoms": 100, "positions_from_the_learned_potential_A": [[2.31, 10.37, 6.66], [2.38, 4.96, 6.81], [3.85, 12.05, 7.51], [3.94, 3.3, 7.65], [0.33, 7.64, 7.71], [2.53, 1.57, 8.65], [1.75, 9.35, 8.74], [1.75, 6.02, 8.86], [0.17, 11.0, 9.57], [0.22, 4.33, 9.74], [4.12, 7.92, 11.64], [4.18, 1.18, 11.93], [2.62, 6.2, 12.49], [2.61, 2.86, 12.71], [1.81, 10.65, 12.75], [4.01, 4.59, 13.71], [0.4, 8.92, 13.76], [0.52, 0.13, 13.98], [1.97, 7.25, 14.54], [2.02, 1.86, 14.83], [2.17, 10.26, 16.63], [2.23, 4.88, 16.92], [3.68, 11.99, 17.48], [3.8, 3.2, 17.7], [0.18, 7.53, 17.75], [2.39, 1.47, 18.71], [1.59, 9.26, 18.75], [1.58, 5.93, 18.97], [0.02, 10.94, 19.53], [0.07, 4.2, 19.82], [4.12, 7.92, 21.62], [4.18, 1.18, 21.91], [2.62, 6.2, 22.47], [2.61, 2.86, 22.69], [1.81, 10.65, 22.74], [4.01, 4.59, 23.7], [0.4, 8.92, 23.74], [0.52, 0.13, 23.96], [1.97, 7.25, 24.52], [2.02, 1.86, 24.81], [0.54, 10.26, 26.46], [2.39, 4.36, 27.02], [2.55, 11.06, 27.24], [3.7, 2.5, 27.94], [0.54, 6.94, 27.96], [1.81, 1.01, 28.15], [0.42, 8.8, 29.42], [2.55, 5.95, 28.76], [7.45, 10.96, 31.33], [1.09, 3.57, 30.43], [6.62, 10.37, 6.66], [6.69, 4.96, 6.81], [8.16, 12.05, 7.51], [8.25, 3.3, 7.65], [4.64, 7.64, 7.71], [6.84, 1.57, 8.65], [6.05, 9.35, 8.74], [6.05, 6.02, 8.86], [4.48, 11.0, 9.57], [4.52, 4.33, 9.74], [8.43, 7.92, 11.64], [8.48, 1.18, 11.93], [6.92, 6.2, 12.49], [6.91, 2.86, 12.71], [6.11, 10.65, 12.75], [8.32, 4.59, 13.71], [4.71, 8.92, 13.76], [4.82, 0.13, 13.98], [6.28, 7.25, 14.54], [6.33, 1.86, 14.83], [6.48, 10.26, 16.63], [6.53, 4.88, 16.92], [7.99, 11.99, 17.48], [8.1, 3.2, 17.7], [4.49, 7.53, 17.75], [6.7, 1.47, 18.71], [5.9, 9.26, 18.75], [5.89, 5.93, 18.97], [4.33, 10.94, 19.53], [4.38, 4.2, 19.82], [8.43, 7.92, 21.62], [8.48, 1.18, 21.91], [6.92, 6.2, 22.47], [6.91, 2.86, 22.69], [6.11, 10.65, 22.74], [8.32, 4.59, 23.7], [4.71, 8.92, 23.74], [4.82, 0.13, 23.96], [6.28, 7.25, 24.52], [6.33, 1.86, 24.81], [5.93, 10.22, 27.82], [6.33, 4.8, 28.09], [7.67, 11.55, 29.0], [8.05, 3.2, 28.49], [4.18, 7.36, 27.47], [6.51, 1.43, 28.91], [4.79, 8.73, 29.29], [5.18, 4.99, 30.2], [2.6, 10.0, 29.54], [4.03, 2.88, 30.33], [0.84, 3.41, 50.94], [0.68, 11.79, 50.45], [7.7, 11.38, 50.0], [1.88, 0.24, 49.49], [2.37, 1.71, 49.45], [2.59, 11.39, 48.55], [7.82, 0.06, 48.54], [5.11, 11.95, 47.91], [3.72, 11.38, 47.35], [6.7, 0.24, 47.38], [3.79, 9.85, 46.87], [1.25, 3.34, 46.1], [3.35, 0.18, 46.12], [0.78, 11.86, 45.42], [2.29, 3.27, 44.87], [2.32, 0.24, 44.87], [2.31, 1.75, 44.33], [2.62, 11.41, 43.64], [7.66, 0.18, 43.64], [5.08, 11.86, 42.95], [3.65, 11.35, 42.41], [6.62, 0.24, 42.41], [3.67, 9.83, 41.86], [1.25, 3.32, 41.17], [3.35, 0.18, 41.17], [0.78, 11.86, 40.49], [2.29, 3.27, 39.94], [2.32, 0.24, 39.94], [2.31, 1.75, 39.39], [2.62, 11.41, 38.71], [7.66, 0.18, 38.71], [5.08, 11.86, 38.02], [3.65, 11.35, 37.47], [6.62, 0.24, 37.47], [3.66, 9.83, 36.89], [1.3, 3.35, 36.18], [3.38, 0.18, 36.25], [0.89, 11.52, 35.43], [2.32, 3.1, 34.94], [2.4, 0.05, 35.0], [2.26, 1.54, 34.44], [3.03, 11.11, 33.88], [7.66, 0.33, 33.96], [5.26, 0.41, 32.87], [3.82, 11.81, 32.29], [6.85, 0.59, 32.58], [4.17, 10.19, 32.05], [2.92, 0.43, 31.43], [3.68, 7.45, 50.94], [3.62, 3.71, 50.45], [2.03, 3.3, 50.0], [4.71, 4.28, 49.49], [5.2, 5.75, 49.45], [5.53, 3.31, 48.55], [2.04, 4.1, 48.54], [8.06, 3.86, 47.91], [6.66, 3.3, 47.35], [0.92, 4.28, 47.38], [6.74, 1.77, 46.87], [4.08, 7.38, 46.1], [6.18, 4.22, 46.12], [3.72, 3.77, 45.42], [5.13, 7.31, 44.87], [5.15, 4.28, 44.87], [5.14, 5.79, 44.33], [5.56, 3.32, 43.64], [1.88, 4.22, 43.64], [8.03, 3.77, 42.95], [6.6, 3.27, 42.41], [0.85, 4.28, 42.41], [6.61, 1.75, 41.86], [4.09, 7.37, 41.17], [6.19, 4.22, 41.17], [3.72, 3.77, 40.49], [5.13, 7.31, 39.94], [5.15, 4.28, 39.94], [5.14, 5.79, 39.39], [5.56, 3.32, 38.71], [1.88, 4.22, 38.71], [8.03, 3.77, 38.02], [6.6, 3.27, 37.47], [0.85, 4.28, 37.47], [6.62, 1.75, 36.91], [4.09, 7.29, 36.32], [6.15, 4.24, 36.24], [3.78, 3.57, 35.43], [5.01, 7.33, 35.02], [5.15, 4.3, 34.97], [4.94, 5.83, 34.43], [5.73, 3.49, 33.7], [2.05, 3.92, 33.58], [8.18, 4.35, 33.17], [6.86, 3.62, 32.56], [1.03, 4.57, 32.51], [7.17, 2.09, 32.09], [6.49, 4.58, 31.32], [6.51, 11.5, 50.94], [6.46, 7.75, 50.45], [4.86, 7.34, 50.0], [7.55, 8.32, 49.49], [8.04, 9.79, 49.45], [8.37, 7.35, 48.55], [4.87, 8.14, 48.54], [2.28, 7.9, 47.91], [0.89, 7.34, 47.35], [3.76, 8.32, 47.38], [0.96, 5.81, 46.87], [6.91, 11.42, 46.1], [0.4, 8.26, 46.12], [6.56, 7.82, 45.42], [7.96, 11.35, 44.87], [7.99, 8.32, 44.87], [7.98, 9.83, 44.33], [8.4, 7.37, 43.64], [4.72, 8.26, 43.64], [2.25, 7.82, 42.95], [0.82, 7.31, 42.41], [3.68, 8.32, 42.41], [0.83, 5.79, 41.86], [6.92, 11.41, 41.17], [0.41, 8.26, 41.17], [6.56, 7.82, 40.49], [7.96, 11.35, 39.94], [7.99, 8.32, 39.94], [7.98, 9.83, 39.39], [8.4, 7.37, 38.71], [4.72, 8.26, 38.71], [2.25, 7.82, 38.02], [0.82, 7.31, 37.47], [3.68, 8.32, 37.47], [0.84, 5.79, 36.92], [6.99, 11.37, 36.3], [0.35, 8.22, 36.19], [6.52, 7.72, 35.38], [7.95, 11.32, 35.03], [7.95, 8.31, 34.94], [7.8, 9.84, 34.42], [8.45, 7.51, 33.62], [4.4, 8.52, 34.07], [2.06, 8.7, 32.95], [0.96, 7.6, 32.47], [3.41, 9.49, 33.29], [1.55, 6.1, 32.36], [0.39, 8.01, 31.03]], "relaxed_positions_A": [[2.31, 10.37, 6.66], [2.38, 4.96, 6.81], [3.85, 12.05, 7.51], [3.94, 3.3, 7.65], [0.33, 7.64, 7.71], [2.53, 1.57, 8.65], [1.75, 9.35, 8.74], [1.75, 6.02, 8.86], [0.17, 11.0, 9.57], [0.22, 4.33, 9.74], [4.12, 7.92, 11.64], [4.18, 1.18, 11.93], [2.62, 6.2, 12.49], [2.61, 2.86, 12.71], [1.81, 10.65, 12.75], [4.01, 4.59, 13.71], [0.4, 8.92, 13.76], [0.52, 0.13, 13.98], [1.97, 7.25, 14.54], [2.02, 1.86, 14.83], [2.17, 10.26, 16.63], [2.23, 4.88, 16.92], [3.68, 11.99, 17.48], [3.8, 3.2, 17.7], [0.18, 7.53, 17.75], [2.39, 1.47, 18.71], [1.59, 9.26, 18.75], [1.58, 5.93, 18.97], [0.02, 10.94, 19.53], [0.07, 4.2, 19.82], [4.12, 7.92, 21.62], [4.18, 1.18, 21.91], [2.62, 6.2, 22.47], [2.61, 2.86, 22.69], [1.81, 10.65, 22.74], [4.01, 4.59, 23.7], [0.4, 8.92, 23.74], [0.52, 0.13, 23.96], [1.97, 7.25, 24.52], [2.02, 1.86, 24.81], [0.55, 10.32, 26.5], [2.38, 4.37, 27.01], [2.58, 11.08, 27.26], [3.71, 2.55, 27.97], [0.52, 6.93, 27.96], [1.86, 1.01, 28.23], [0.45, 8.81, 29.38], [2.56, 5.98, 28.73], [7.43, 10.93, 31.38], [1.0, 3.6, 30.41], [6.62, 10.37, 6.66], [6.69, 4.96, 6.81], [8.16, 12.05, 7.51], [8.25, 3.3, 7.65], [4.64, 7.64, 7.71], [6.84, 1.57, 8.65], [6.05, 9.35, 8.74], [6.05, 6.02, 8.86], [4.48, 11.0, 9.57], [4.52, 4.33, 9.74], [8.43, 7.92, 11.64], [8.48, 1.18, 11.93], [6.92, 6.2, 12.49], [6.91, 2.86, 12.71], [6.11, 10.65, 12.75], [8.32, 4.59, 13.71], [4.71, 8.92, 13.76], [4.82, 0.13, 13.98], [6.28, 7.25, 14.54], [6.33, 1.86, 14.83], [6.48, 10.26, 16.63], [6.53, 4.88, 16.92], [7.99, 11.99, 17.48], [8.1, 3.2, 17.7], [4.49, 7.53, 17.75], [6.7, 1.47, 18.71], [5.9, 9.26, 18.75], [5.89, 5.93, 18.97], [4.33, 10.94, 19.53], [4.38, 4.2, 19.82], [8.43, 7.92, 21.62], [8.48, 1.18, 21.91], [6.92, 6.2, 22.47], [6.91, 2.86, 22.69], [6.11, 10.65, 22.74], [8.32, 4.59, 23.7], [4.71, 8.92, 23.74], [4.82, 0.13, 23.96], [6.28, 7.25, 24.52], [6.33, 1.86, 24.81], [6.01, 10.12, 27.81], [6.28, 4.74, 28.03], [7.72, 11.5, 29.02], [7.94, 3.11, 28.48], [4.17, 7.38, 27.43], [6.43, 1.3, 28.83], [4.83, 8.69, 29.29], [5.23, 5.06, 30.2], [2.64, 9.98, 29.57], [3.99, 3.04, 30.37], [0.84, 3.42, 50.93], [0.67, 11.79, 50.44], [7.69, 11.39, 49.99], [1.87, 0.24, 49.48], [2.36, 1.72, 49.44], [2.58, 11.4, 48.54], [7.81, 0.07, 48.52], [5.11, 11.95, 47.89], [3.72, 11.38, 47.33], [6.7, 0.24, 47.36], [3.79, 9.86, 46.85], [1.24, 3.34, 46.09], [3.34, 0.18, 46.11], [0.77, 11.86, 45.4], [2.29, 3.27, 44.86], [2.31, 0.24, 44.86], [2.3, 1.76, 44.31], [2.61, 11.41, 43.62], [7.65, 0.19, 43.62], [5.08, 11.86, 42.94], [3.65, 11.36, 42.39], [6.62, 0.24, 42.39], [3.66, 9.84, 41.84], [1.25, 3.33, 41.16], [3.35, 0.19, 41.16], [0.77, 11.86, 40.47], [2.29, 3.27, 39.92], [2.31, 0.24, 39.92], [2.3, 1.76, 39.38], [2.61, 11.41, 38.69], [7.65, 0.19, 38.69], [5.08, 11.86, 38.0], [3.65, 11.36, 37.46], [6.62, 0.24, 37.46], [3.66, 9.84, 36.88], [1.3, 3.36, 36.18], [3.37, 0.19, 36.24], [0.89, 11.52, 35.46], [2.32, 3.1, 34.92], [2.38, 0.05, 34.99], [2.24, 1.54, 34.44], [3.01, 11.09, 33.91], [7.66, 0.36, 34.0], [5.26, 0.4, 32.94], [3.85, 11.82, 32.29], [6.85, 0.57, 32.6], [4.18, 10.2, 32.07], [2.93, 0.46, 31.47], [3.67, 7.46, 50.93], [3.62, 3.71, 50.44], [2.02, 3.3, 49.99], [4.71, 4.28, 49.48], [5.2, 5.76, 49.44], [5.53, 3.32, 48.54], [2.03, 4.11, 48.52], [8.05, 3.87, 47.89], [6.66, 3.3, 47.33], [0.92, 4.28, 47.36], [6.73, 1.77, 46.85], [4.07, 7.38, 46.09], [6.17, 4.22, 46.11], [3.72, 3.78, 45.4], [5.12, 7.32, 44.86], [5.15, 4.28, 44.86], [5.14, 5.8, 44.31], [5.56, 3.33, 43.62], [1.88, 4.23, 43.62], [8.02, 3.78, 42.94], [6.59, 3.27, 42.39], [0.84, 4.28, 42.39], [6.61, 1.76, 41.84], [4.08, 7.37, 41.16], [6.18, 4.23, 41.16], [3.72, 3.78, 40.47], [5.12, 7.32, 39.92], [5.15, 4.28, 39.92], [5.14, 5.8, 39.38], [5.56, 3.33, 38.69], [1.88, 4.23, 38.69], [8.02, 3.78, 38.0], [6.59, 3.27, 37.46], [0.84, 4.28, 37.46], [6.61, 1.76, 36.9], [4.1, 7.29, 36.32], [6.15, 4.25, 36.24], [3.79, 3.55, 35.44], [5.01, 7.32, 35.0], [5.15, 4.29, 34.95], [4.93, 5.82, 34.42], [5.75, 3.49, 33.7], [2.07, 3.93, 33.57], [8.19, 4.31, 33.21], [6.89, 3.6, 32.55], [1.03, 4.54, 32.49], [7.16, 2.06, 32.09], [6.52, 4.59, 31.34], [6.5, 11.5, 50.93], [6.45, 7.75, 50.44], [4.86, 7.34, 49.99], [7.54, 8.32, 49.48], [8.03, 9.8, 49.44], [8.36, 7.36, 48.54], [4.87, 8.15, 48.52], [2.27, 7.91, 47.89], [0.88, 7.34, 47.33], [3.75, 8.32, 47.36], [0.95, 5.81, 46.85], [6.91, 11.43, 46.09], [0.4, 8.26, 46.11], [6.55, 7.82, 45.4], [7.96, 11.36, 44.86], [7.98, 8.32, 44.86], [7.97, 9.84, 44.31], [8.39, 7.37, 43.62], [4.71, 8.27, 43.62], [2.24, 7.82, 42.94], [0.81, 7.32, 42.39], [3.67, 8.32, 42.39], [0.83, 5.8, 41.84], [6.92, 11.41, 41.16], [0.4, 8.27, 41.16], [6.55, 7.82, 40.47], [7.96, 11.36, 39.92], [7.98, 8.32, 39.92], [7.97, 9.84, 39.38], [8.39, 7.37, 38.69], [4.71, 8.27, 38.69], [2.24, 7.82, 38.0], [0.81, 7.32, 37.46], [3.67, 8.32, 37.46], [0.83, 5.8, 36.92], [6.99, 11.36, 36.31], [0.35, 8.22, 36.18], [6.52, 7.71, 35.38], [7.95, 11.32, 35.02], [7.94, 8.31, 34.91], [7.79, 9.84, 34.43], [8.44, 7.51, 33.61], [4.4, 8.52, 34.07], [2.07, 8.69, 32.95], [0.95, 7.59, 32.45], [3.4, 9.49, 33.28], [1.54, 6.09, 32.37], [0.39, 8.02, 31.01]], "largest_force_eV_per_A": 0.045}, "notes_on_the_results": {"warnings": ["Alone, the slab of SiO₂ has states deep in its gap, as a face that isn't fully reconstructed does. Its bare levels, the dipole and the work may therefore be far from a real surface's, and so may the line-up where the crystals hardly bond.", "The joined cell has rearranged, moving an atom of Se in As₂Se₃ by 2.2 Å and an atom of Si in SiO₂ by 1.4 Å, and another search could end elsewhere.", "The crystals have begun to react or mix, and the values include that. These atoms have lost at least half of their shortest bonds to their own crystal, and are bonded to the other: 2 Se of As₂Se₃ (from As to Si).", "Alone, the slab of SiO₂ has rearranged, moving an atom of O by 2.0 Å. Its bare levels are that slab's, and the work is measured against it.", "The joined cell is the search's own, and wasn't started again from the lower bare film, so it may not be the lowest. A lower one would have a higher work, and could have another line-up and dipole.", "The comparison with measurements had each search's own bare slabs and joined cell, so it doesn't test a work that is found this way."], "why_null": "Values of valence_offset_eV, conduction_offset_eV, work_of_separation_J_per_m2, interface_dipole_eV, alignment, shortest_distance_across_A and bonding that aren't known to be sound are left out."}, "run_times": ["structure search with the learned potential PET-MAD and D3 (244 atoms): 757 s on 16 vCPUs (AMD EPYC).", "r²SCAN+rVV10 potentials and edges of a bulk crystal in our DFT code, 2 runs (6 to 20 atoms): 6 to 7 s each on 16 vCPUs (AMD EPYC).", "HSE06 band edges of a bulk crystal in our DFT code, 2 runs (6 to 20 atoms): 8 to 35 s each on 16 vCPUs (AMD EPYC).", "r²SCAN+rVV10 relaxation of a slab in our DFT code, 3 runs (100 to 244 atoms): 156 to 913 s each on 16 vCPUs (AMD EPYC).", "r²SCAN+rVV10 single point of a slab in our DFT code, 3 runs (100 to 244 atoms): 61 to 454 s each on 16 vCPUs (AMD EPYC, Intel Xeon).", "r²SCAN+rVV10 relaxation of the film that starts from the table's slab in our DFT code (144 atoms): 171 s on 16 vCPUs (Intel Xeon).", "r²SCAN+rVV10 single point of the film that starts from the table's slab in our DFT code (144 atoms): 118 s on 16 vCPUs (Intel Xeon).", "HSE06 band edges of As₂Se₃, at listed points and over the zone, in our DFT code (20 atoms): 42 s on 16 vCPUs (Intel Xeon).", "HSE06 band edges of SiO₂, at listed points and over the zone, in our DFT code (6 atoms): 9 s on 16 vCPUs (AMD EPYC)."]}